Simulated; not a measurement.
{"material": "P6/mmm YGa₂(11-20) on P6₃/mmc CaIn₂P₂(0001)", "family": "metals on semiconductors and insulators", "design": {"substrate": "CaIn2P2", "film": "YGa2", "fit": 1}, "method": "One abrupt interface between two stoichiometric slabs in vacuum, at 0 K, with the film strained to the substrate. Indices are on the axes of each space group's standard setting. Each crystal was relaxed beforehand in r²SCAN+rVV10 in VASP. The learned potential PET-MAD ranked its faces and endings, and with D3 chose the arrangement, and but for magnetic metals and some other magnets set the film's thinning and inner displacements and each slab's far face, which DFT holds as they are. r²SCAN+rVV10 in our DFT code (PAW, 480 eV, dipole correction) relaxed up to 6 Å on each side of the interface, and the same atoms of each slab alone, for up to three pairs of endings. The values are those of the pair with the highest work of separation less the cost of its two cuts, which is the potential's less what the bare slabs gain in DFT. Band edges are those of the unstrained bulk crystals in HSE06, plus any spin–orbit shift from r²SCAN in VASP, lined up by the atoms' potentials in each slab's middle, and followed to the interface along any field there.", "check_against_measurements": {"summary": "The barriers were compared with published measurements on 249 pairs, whatever face was measured and with a pair's two barriers related by its measured gap, and were 0.45 eV off for electrons and 0.53 for holes (root mean square), with the largest misses on wide gaps. Their differences between two substrates under one metal beat predicting none, though for electrons only narrowly without the gaps of over 5 eV, but those between two metals on one substrate didn't: they were 0.44 eV off against 0.38, though 70% of those measured at 0.2 eV or more had the right sign. The works were compared with those of 62 pairs, mostly from liquid drops on ceramics or glass and then raised by 28% (the median by which the solid metals' calculated surface energies exceed their liquids' measured surface tensions), and were 0.76 J/m² too high on average, most of all on nitrides, SiC and diamond, and their differences were worse than predicting none (1.04 against 0.54 J/m²). The dipole is unchecked. Where two metals' barriers were calculated to differ by 0.65 eV or more, the measured difference was typically a third of that, so a ranking of metals is the calculation's, and may not hold in real contacts. The 25 electron barriers that were calculated at 0.6 eV or less, with 1.5 eV or more for holes, were 0.5 eV too low on average. About a fifth of the library was added after this comparison: most of its magnets, ordered alloys and semimetals, every crystal of over 24 atoms, and those with Pr, Nd or a noble gas. Eleven electron barriers with those metals, seven of them Cr's, were then 0.77 eV off, or 0.43 without Cr on BN, which was 2.2 eV too low. Three more were stopped unfinished.", "properties": {"electron barrier": {"bar": "missed, with an error in a change of substrate of 0.63 eV, against a bar of 0.40 and 1.31 for predicting no change", "least_change_taken_as_resolved": "0.65 eV"}, "hole barrier": {"bar": "missed, with an error in a change of substrate of 0.80 eV, against a bar of 0.40 and 1.71 for predicting no change", "least_change_taken_as_resolved": "0.8 eV"}}, "failed": {"a barrier's change between two metals on one substrate": "an error of 0.44 eV, against a bar of 0.40 and 0.38 for predicting no change", "work of separation": "an error in a change of 1.04 J/m², against a bar of 0.45 and 0.54 for predicting no change"}}, "known_limit": "Against measurements of liquid metals on crystals with a gap, this method's works of separation did worse than predicting no change. They are those of ideal, clean faces, and can be many times the measured ones, above all on diamond, SiC and nitrides.", "warnings": ["Nothing tests how far the two crystals would react in time, or whether this interface could be grown. Other faces, endings or oxygen contents can give very different values."], "caution": "Some of these results are doubtful; see the notes after them.", "substrate": {"formula": "CaIn2P2", "space_group": "P6_3/mmc", "lattice_lengths_A": [4.036, 4.036, 17.422], "face": "(0001)", "cells_in_the_ending": 1, "outer_planes_before_relaxing": "In, P at 1.2 Å, Ca at 3.0 Å", "on_the_relaxed_bare_face": "each element's outermost atom lies at a depth of 0.0 Å for In, 1.6 Å for P and 3.6 Å for Ca", "hse06_gap_eV": 1.14, "r2scan_rvv10_gap_without_spin_orbit_coupling_eV": 0.86, "spin_orbit_coupling_included": true, "bare_ionisation_energy_eV": 4.52, "bare_electron_affinity_eV": 3.38}, "film": {"formula": "YGa2", "space_group": "P6/mmm", "lattice_lengths_A": [4.164, 4.164, 4.111], "face": "(11-20)", "cells_in_the_ending": 1, "outer_planes_before_relaxing": "YGa₂, YGa₂ at 2.1 Å", "on_the_relaxed_bare_face": "each element's outermost atom lies at a depth of 0.0 Å for Ga and 0.3 Å for Y", "note": "The lattice lengths are the unstrained crystal's, and the bare levels the strained film's.", "bare_work_function_eV": 4.38}, "fit": "1 cell of YGa₂(11-20) on 2 of CaIn₂P₂(0001), with [0001] along [11-20], in 28.2 Å² and 48 atoms; the film is strained by −1.8% and −3.1% in the plane and +1.7% along its normal", "values": {"electron_barrier_eV": 0.88, "hole_barrier_eV": 0.26, "work_of_separation_J_per_m2": 2.19, "shortest_distance_across_A": 2.64, "interface_dipole_eV": 0.12}, "standard_errors": {}, "definitions": {"electron_barrier_eV": "The substrate's conduction edge less the Fermi level.", "hole_barrier_eV": "The Fermi level less the substrate's valence edge.", "work_of_separation_J_per_m2": "The energy to part the interface into two relaxed slabs, with the film still strained.", "shortest_distance_across_A": "The shortest distance between an atom of the substrate and one of the film.", "interface_dipole_eV": "How far joining raises the film's levels against the substrate's, from where a common vacuum level puts them."}, "search": ["the learned potential PET-MAD, with D3's dispersion, relaxed 32 placings, and has a work of separation of 2.24 J/m² for this one", "CaIn₂P₂ ends, before relaxing and in one cell of its face, in In, P at 1.2 Å, Ca at 3.0 Å", "YGa₂ ends, before relaxing and in one cell of its face, in YGa₂, YGa₂ at 2.1 Å"], "other_endings": [], "bonding": "shortest distance across 2.64 Å (Ga–In, the film's atom first); contacts within 1.17 times their covalent radii and 0.7 Å of both atoms' shortest: Ga–In 10.6 per nm² at 2.64–2.83 Å, Y–In 3.5 per nm² at 3.23 Å, Y–P 3.5 per nm² at 3.34 Å", "structure": {"cell_A": [[4.036, 0.0, 0.0], [0.0, 6.99, 0.0], [0.0, 0.0, 50.4]], "symbols": "In P Ca P In In P Ca P In In P Ca P In In P Ca P In In P Ca P In In P Ca P In Y Ga Ga Y Ga Ga Y Ga Ga Y Ga Ga Y Ga Ga Y Ga Ga", "substrate_atoms": 30, "positions_from_the_learned_potential_A": [[2.02, 1.16, 6.94], [0.0, 2.33, 8.19], [0.0, 0.0, 9.92], [2.02, 1.16, 11.74], [0.0, 2.33, 12.92], [0.0, 2.33, 15.7], [2.02, 1.16, 16.87], [0.0, 0.0, 18.66], [0.0, 2.33, 20.45], [2.02, 1.16, 21.63], [2.02, 1.16, 24.41], [0.0, 2.33, 25.58], [4.03, 6.99, 27.35], [2.01, 1.14, 29.22], [4.03, 2.37, 30.28], [4.04, 4.66, 6.94], [2.02, 5.83, 8.19], [2.02, 3.5, 9.92], [0.0, 4.66, 11.74], [2.02, 5.82, 12.92], [2.02, 5.82, 15.7], [0.0, 4.66, 16.87], [2.02, 3.49, 18.66], [2.02, 5.82, 20.45], [0.0, 4.66, 21.63], [0.0, 4.66, 24.41], [2.02, 5.82, 25.58], [2.02, 3.49, 27.36], [0.0, 4.68, 29.09], [2.02, 5.76, 30.44], [2.0, 4.54, 43.17], [4.01, 6.79, 43.46], [4.02, 2.28, 43.46], [2.0, 1.04, 41.14], [4.01, 3.32, 41.17], [4.02, 5.76, 41.17], [2.0, 4.54, 39.02], [4.02, 6.85, 39.0], [4.02, 2.23, 39.0], [2.0, 1.04, 36.87], [4.01, 3.37, 36.89], [4.02, 5.73, 36.87], [2.0, 4.54, 34.78], [4.01, 6.84, 34.72], [4.03, 2.22, 34.79], [2.0, 1.11, 32.71], [4.0, 3.42, 32.71], [4.03, 5.85, 32.46]], "relaxed_positions_A": [[2.02, 1.16, 6.94], [0.0, 2.33, 8.19], [0.0, 0.0, 9.92], [2.02, 1.16, 11.74], [0.0, 2.33, 12.92], [0.0, 2.33, 15.7], [2.02, 1.16, 16.87], [0.0, 0.0, 18.66], [0.0, 2.33, 20.45], [2.02, 1.16, 21.63], [2.02, 1.16, 24.41], [0.0, 2.33, 25.58], [4.03, 7.0, 27.37], [2.01, 1.12, 29.3], [4.03, 2.42, 30.24], [4.04, 4.66, 6.94], [2.02, 5.83, 8.19], [2.02, 3.5, 9.92], [0.0, 4.66, 11.74], [2.02, 5.82, 12.92], [2.02, 5.82, 15.7], [0.0, 4.66, 16.87], [2.02, 3.49, 18.66], [2.02, 5.82, 20.45], [0.0, 4.66, 21.63], [0.0, 4.66, 24.41], [2.02, 5.82, 25.58], [2.02, 3.49, 27.36], [-0.0, 4.69, 29.06], [2.01, 5.7, 30.49], [2.0, 4.54, 43.15], [4.01, 6.8, 43.45], [4.02, 2.28, 43.44], [2.0, 1.05, 41.13], [4.01, 3.33, 41.15], [4.02, 5.76, 41.15], [2.0, 4.54, 39.0], [4.02, 6.85, 38.99], [4.02, 2.24, 38.99], [2.0, 1.04, 36.88], [4.02, 3.36, 36.87], [4.03, 5.73, 36.85], [2.0, 4.54, 34.73], [4.01, 6.84, 34.71], [4.03, 2.22, 34.77], [2.01, 1.13, 32.64], [4.01, 3.43, 32.68], [4.03, 5.87, 32.47]], "largest_force_eV_per_A": 0.013}, "notes_on_the_results": {"warnings": ["The slab of CaIn₂P₂ carries a field, by which its levels are put 0.27 eV lower at the interface than in its middle. The values are less sure for that.", "Alone, the slab of CaIn₂P₂ has states deep in its gap, as a face that isn't fully reconstructed does. Its bare levels, the dipole and the work may therefore be far from a real surface's, and so may the line-up where the crystals hardly bond."]}, "run_times": ["structure search with the learned potential PET-MAD and D3 (48 atoms): 67 s on 16 vCPUs (Intel Xeon).", "r²SCAN+rVV10 potentials and edges of a bulk crystal in our DFT code (10 atoms): 14 s on 16 vCPUs (Intel Xeon).", "HSE06 band edges of a bulk crystal in our DFT code (10 atoms): 13 s on 16 vCPUs (Intel Xeon).", "r²SCAN+rVV10 relaxation of a slab in our DFT code, 3 runs (18 to 48 atoms): 26 to 98 s each on 16 vCPUs (Intel Xeon).", "r²SCAN+rVV10 single point of a slab in our DFT code, 3 runs (18 to 48 atoms): 33 to 169 s each on 16 vCPUs (Intel Xeon)."]}